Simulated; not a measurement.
{"material": "amorphous Si₅₆Mg₂₅Sc₁₉ oxide", "family": "silicate, aluminate and oxynitride glasses", "design": {"Al": 0, "Mg": 25, "Sr": 0, "La": 0, "Y": 0, "Sc": 19, "Ta": 0, "Ti": 0, "nitrogen": 0}, "nominal_atomic_percent": {"Si": 21.09, "Mg": 9.42, "Sc": 7.16, "O": 62.34}, "method": "One small cell of this glass, which a learned potential quenched from the melt. r²SCAN in the DFT code relaxed the atoms without spin, in a cell whose volume the potential had set, and HSE06 was run on the result. A gap lies between a cell's highest filled and lowest empty levels at Γ, so tail and defect states count. The formation energy is from the elements' crystals and O₂ and N₂ molecules, with no correction. The quench is many orders of magnitude faster than any real melt's, and the glass has no hydrogen or pores, so a deposited film may be denser or lighter. This composition may crystallise or unmix when it is really melted.", "check_against_measurements": "None of these values has been checked against measurements.", "atoms_in_the_cell": {"Mg": 8, "O": 51, "Sc": 6, "Si": 17}, "shows_crystalline_order": false, "formation_energy_ev_per_atom": -3.061, "r2scan_gap_ev": 4.538, "hse06_gap_ev": 5.709, "relaxation": {"converged": true, "steps": 7, "energy_change_ev": -0.088, "largest_force_left_ev_per_angstrom": 0.015}, "structure_from_the_learned_potential": {"cubic_cell_side_angstrom": 10.276, "positions_angstrom": {"Mg": [[8.595, 9.098, 8.618], [1.27, 1.91, 4.829], [5.252, 6.071, 4.91], [9.364, 9.265, 4.008], [0.431, 6.456, 8.56], [2.445, 4.661, 2.927], [6.33, 9.167, 4.0], [5.279, 0.201, 7.137]], "O": [[0.613, 1.973, 7.094], [2.355, 5.849, 9.262], [6.291, 3.981, 1.62], [2.55, 3.989, 1.045], [7.954, 5.681, 0.06], [8.518, 2.017, 9.619], [5.28, 1.909, 7.943], [4.187, 0.51, 0.252], [6.661, 4.164, 8.588], [0.452, 8.757, 2.622], [9.977, 4.343, 0.598], [9.015, 5.711, 5.146], [1.961, 3.938, 6.307], [1.927, 3.307, 8.916], [1.654, 7.578, 7.348], [8.999, 7.266, 8.103], [1.483, 6.264, 2.786], [5.389, 0.381, 5.144], [1.635, 10.076, 6.281], [2.35, 8.893, 9.994], [8.099, 2.969, 3.484], [1.336, 3.017, 3.218], [5.306, 6.96, 8.947], [9.214, 1.492, 1.76], [6.821, 9.114, 7.772], [4.794, 6.577, 1.324], [5.054, 7.633, 3.823], [4.371, 8.673, 7.372], [10.103, 4.482, 7.936], [6.275, 6.908, 6.415], [5.509, 9.131, 1.887], [3.449, 2.236, 5.077], [10.245, 7.063, 0.262], [6.829, 5.273, 3.839], [4.541, 1.12, 2.759], [3.69, 4.876, 4.495], [8.671, 9.722, 0.232], [1.48, 0.816, 0.703], [5.679, 2.969, 4.136], [4.596, 4.143, 6.786], [7.875, 7.779, 4.121], [1.997, 8.05, 4.71], [4.375, 4.116, 9.424], [9.916, 8.52, 5.747], [8.953, 6.037, 2.432], [3.024, 8.383, 2.332], [2.533, 0.745, 8.508], [6.65, 1.034, 1.003], [7.738, 0.172, 3.489], [9.923, 1.029, 4.295], [0.104, 9.945, 8.533]], "Sc": [[8.423, 7.171, 6.308], [8.551, 3.953, 9.244], [0.367, 9.085, 0.592], [3.235, 7.604, 8.728], [5.921, 5.397, 0.138], [0.853, 2.724, 1.41]], "Si": [[5.779, 7.845, 7.655], [8.699, 1.463, 3.359], [1.146, 0.51, 7.675], [2.789, 4.385, 9.795], [4.55, 7.81, 2.308], [6.706, 3.76, 3.138], [1.237, 8.479, 6.059], [1.707, 7.783, 3.118], [2.678, 0.233, 10.049], [8.206, 0.982, 0.52], [5.278, 3.459, 8.144], [9.363, 5.847, 0.899], [1.037, 3.491, 7.58], [4.808, 1.609, 4.29], [3.465, 3.817, 5.668], [5.241, 0.412, 1.463], [8.239, 6.189, 3.84]]}}, "structure_relaxed_by_dft": {"cubic_cell_side_angstrom": 10.276, "positions_angstrom": {"Mg": [[8.609, 9.059, 8.636], [1.277, 1.896, 4.819], [5.258, 6.084, 4.91], [9.349, 9.272, 4.003], [0.426, 6.43, 8.547], [2.446, 4.659, 2.922], [6.337, 9.17, 3.977], [5.306, 0.198, 7.132]], "O": [[0.621, 1.959, 7.084], [2.35, 5.834, 9.254], [6.311, 3.985, 1.644], [2.515, 3.97, 1.033], [7.956, 5.676, 0.043], [8.52, 2.02, 9.603], [5.306, 1.895, 7.967], [4.17, 0.503, 0.254], [6.654, 4.185, 8.584], [0.45, 8.741, 2.619], [9.966, 4.336, 0.585], [9.022, 5.752, 5.157], [1.943, 3.927, 6.267], [1.957, 3.288, 8.885], [1.635, 7.584, 7.34], [9.008, 7.234, 8.086], [1.526, 6.268, 2.758], [5.393, 0.378, 5.136], [1.624, 10.077, 6.264], [2.337, 8.882, 9.997], [8.12, 2.986, 3.503], [1.354, 3.01, 3.205], [5.283, 6.956, 8.946], [9.204, 1.517, 1.764], [6.854, 9.076, 7.732], [4.825, 6.584, 1.377], [5.042, 7.661, 3.854], [4.376, 8.683, 7.392], [10.115, 4.458, 7.927], [6.256, 6.895, 6.424], [5.51, 9.158, 1.91], [3.465, 2.242, 5.073], [10.232, 7.056, 0.254], [6.829, 5.294, 3.845], [4.566, 1.167, 2.747], [3.69, 4.89, 4.505], [8.684, 9.733, 0.251], [1.466, 0.798, 0.706], [5.704, 2.977, 4.163], [4.564, 4.137, 6.824], [7.862, 7.795, 4.112], [1.971, 8.031, 4.706], [4.381, 4.104, 9.46], [9.89, 8.541, 5.754], [8.958, 6.043, 2.437], [3.03, 8.403, 2.335], [2.527, 0.721, 8.508], [6.644, 1.047, 0.965], [7.728, 0.199, 3.501], [9.938, 1.019, 4.277], [0.091, 9.936, 8.516]], "Sc": [[8.381, 7.207, 6.313], [8.546, 3.943, 9.223], [0.355, 9.06, 0.619], [3.218, 7.597, 8.704], [5.93, 5.41, 0.175], [0.847, 2.721, 1.406]], "Si": [[5.769, 7.836, 7.658], [8.699, 1.476, 3.366], [1.143, 0.49, 7.672], [2.785, 4.37, 9.788], [4.553, 7.837, 2.333], [6.725, 3.774, 3.162], [1.207, 8.479, 6.047], [1.721, 7.779, 3.111], [2.659, 0.219, 10.052], [8.214, 0.995, 0.52], [5.274, 3.447, 8.17], [9.355, 5.836, 0.899], [1.05, 3.47, 7.561], [4.833, 1.62, 4.29], [3.47, 3.823, 5.672], [5.239, 0.429, 1.457], [8.239, 6.213, 3.847]]}}, "run_times": ["a learned potential's quench at 7 K/ps in LAMMPS, 4 melts to a run, 4 runs (398 to 401 atoms): 4,043 to 4,863 s each on 4 vCPUs (AMD EPYC).", "a learned potential's quench of 6 small cells in LAMMPS (80 atoms): 360 s on 4 vCPUs (AMD EPYC).", "r²SCAN relaxation, 6 runs (80 to 82 atoms): 22 to 75 s each on 16 vCPUs (AMD EPYC, Intel Xeon).", "r²SCAN single point, 6 runs (80 to 82 atoms): 11 to 32 s each on 16 vCPUs (AMD EPYC, Intel Xeon).", "HSE06 single point, 6 runs (80 to 82 atoms): 23 to 55 s each on 16 vCPUs (Intel Xeon)."]}